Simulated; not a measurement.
{"formula": "GeSbS", "space_group": "Pnna", "property": "phonon spectrum", "method": {"name": "harmonic phonons by finite displacements in r²SCAN+rVV10", "program": "The DFT code for the forces and phonopy 4.13 for the interpolation, with our own scripts for the force constants and sums", "known_error": "In our tests of r²SCAN on insulators without moments, the highest optical frequency at Γ, without any longitudinal shift, was typically 1.3% from the measured one (91 crystals) and the entropy at 298 K 1.2% (62), with nine in ten within about 6 and 4%, but one soft polar mode was 30% too low."}, "notes": ["The force constants are from frozen waves at 8 distinct wavevectors, on a superlattice that is at least 10 Å across.", "The LO–TO splitting is from Born charges and ε∞ found by perturbation theory with r²SCAN.", "The sums over the modes are given whether or not the crystal survives to each temperature, and leave out anharmonicity and thermal expansion.", "An instability between the calculated wavevectors could be missed, as could a weak one to a uniform strain.", "The Debye temperature is that of a Debye spectrum with the same mean frequency, and can lie far from the usual one, which rests on the sound waves.", "A negative frequency is an imaginary one.", "Wavevectors q are in the reciprocal axes of the conventional cell.", "The values leave out spin–orbit coupling.", "The remaining notes are on the crystal's structure and ground state.", "The gap in r²SCAN+rVV10 is typically 20 to 30% too narrow, by our tests."], "caution": "Some of these results are doubtful; see the notes after them.", "values": {"has_imaginary_modes": null, "highest_frequency_cm-1": 399, "optical_frequencies_at_gamma_cm-1": [22, 29, 32, 34, 37, 54, 55, 60, 71, 72, 73, 84, 84, 90, 90, 90, 92, 92, 93, 94, 94, 112, 116, 127, 128, 129, 138, 139, 140, 141, 143, 146, 148, 163, 164, 165, 167, 177, 177, 183, 184, 194, 195, 202, 202, 204, 205, 205, 208, 237, 237, 242, 242, 340, 343, 343, 344, 363, 363, 365, 367, 368, 368, 368, 368, 370, 370, 392, 399], "frequencies_at_zone_boundary_cm-1": {"q = (0, 0, 1/2)": [10, 10, 23, 23, 24, 24, 33, 33, 55, 55, 65, 65, 73, 73, 84, 84, 90, 90, 91, 91, 93, 93, 94, 94, 114, 114, 128, 128, 134, 134, 140, 140, 142, 142, 147, 147, 163, 163, 166, 166, 178, 178, 183, 183, 194, 194, 202, 202, 204, 204, 207, 207, 237, 237, 242, 242, 342, 342, 343, 343, 363, 363, 366, 366, 368, 368, 368, 368, 370, 370, 399, 399], "q = (0, 1/2, 1/2)": [13, 13, 34, 34, 42, 42, 45, 45, 58, 58, 60, 60, 72, 72, 75, 75, 86, 86, 87, 87, 97, 97, 98, 98, 118, 118, 121, 121, 132, 132, 133, 133, 147, 147, 151, 151, 164, 164, 166, 166, 180, 180, 181, 181, 196, 196, 197, 197, 205, 205, 207, 207, 241, 241, 241, 241, 343, 343, 346, 346, 364, 364, 365, 365, 367, 367, 368, 368, 383, 383, 389, 389], "q = (0, 1/2, 0)": [20, 20, 31, 31, 40, 40, 47, 47, 57, 57, 59, 59, 72, 72, 74, 74, 85, 85, 88, 88, 97, 97, 99, 99, 118, 118, 121, 121, 132, 132, 134, 134, 148, 148, 151, 151, 164, 164, 166, 166, 181, 181, 181, 181, 196, 196, 197, 197, 205, 205, 207, 207, 241, 241, 241, 241, 344, 344, 345, 345, 363, 363, 365, 365, 367, 367, 369, 369, 382, 382, 389, 389], "q = (1/2, 0, 0)": [30, 30, 41, 41, 46, 46, 55, 55, 56, 56, 59, 59, 69, 69, 76, 76, 78, 78, 81, 81, 90, 90, 93, 93, 113, 113, 126, 126, 138, 138, 140, 140, 146, 146, 148, 148, 166, 166, 168, 168, 174, 174, 184, 184, 195, 195, 198, 198, 215, 215, 216, 216, 241, 241, 243, 243, 344, 344, 345, 345, 359, 359, 365, 365, 369, 369, 370, 370, 375, 375, 381, 381], "q = (1/2, 0, 1/2)": [30, 30, 43, 43, 45, 45, 55, 55, 55, 55, 59, 59, 69, 69, 75, 75, 79, 79, 81, 81, 90, 90, 93, 93, 113, 113, 125, 125, 138, 138, 140, 140, 147, 147, 148, 148, 166, 166, 168, 168, 174, 174, 184, 184, 195, 195, 198, 198, 215, 215, 216, 216, 242, 242, 242, 242, 344, 344, 345, 345, 359, 359, 364, 364, 369, 369, 370, 370, 375, 375, 381, 381], "q = (1/2, 1/2, 1/2)": [38, 38, 40, 40, 46, 46, 56, 56, 63, 63, 63, 63, 64, 64, 70, 70, 81, 81, 82, 82, 91, 91, 93, 93, 111, 111, 112, 112, 141, 141, 144, 144, 144, 144, 151, 151, 167, 167, 167, 167, 179, 179, 179, 179, 196, 196, 196, 196, 214, 214, 216, 216, 242, 242, 243, 243, 342, 342, 344, 344, 361, 361, 363, 363, 371, 371, 372, 372, 375, 375, 377, 377], "q = (1/2, 1/2, 0)": [39, 39, 39, 39, 51, 51, 51, 51, 63, 63, 63, 63, 67, 67, 67, 67, 81, 81, 81, 81, 92, 92, 92, 92, 112, 112, 112, 112, 142, 142, 142, 142, 149, 149, 149, 149, 167, 167, 167, 167, 179, 179, 179, 179, 196, 196, 196, 196, 215, 215, 215, 215, 242, 242, 242, 242, 343, 343, 343, 343, 362, 362, 362, 362, 371, 371, 371, 371, 376, 376, 376, 376]}, "dispersion_cm-1": {"(ζ, 0, 0)": {"ζ = 0": [0, 0, 0, 22, 29, 32, 34, 37, 54, 55, 60, 71, 72, 73, 84, 84, 90, 90, 91, 92, 92, 93, 94, 94, 112, 117, 128, 129, 136, 138, 139, 140, 142, 143, 146, 148, 163, 164, 165, 167, 177, 177, 183, 183, 194, 195, 201, 202, 204, 205, 208, 213, 237, 237, 242, 242, 343, 343, 343, 348, 363, 363, 365, 367, 368, 368, 368, 370, 370, 374, 392, 399], "ζ = 1/4*": [-12, 17, 38, 42, 44, 46, 46, 46, 58, 60, 60, 60, 70, 73, 75, 75, 81, 82, 87, 89, 89, 90, 95, 100, 105, 108, 125, 128, 131, 134, 139, 142, 147, 148, 150, 151, 164, 166, 166, 167, 180, 180, 181, 181, 193, 194, 199, 200, 209, 211, 213, 214, 237, 238, 243, 244, 344, 344, 344, 347, 362, 363, 364, 364, 367, 369, 370, 370, 372, 374, 386, 390], "ζ = 1/2": [30, 30, 41, 41, 46, 46, 55, 55, 56, 56, 59, 59, 69, 69, 76, 76, 78, 78, 81, 81, 90, 90, 93, 93, 113, 113, 126, 126, 138, 138, 140, 140, 146, 146, 148, 148, 166, 166, 168, 168, 174, 174, 184, 184, 195, 195, 198, 198, 215, 215, 216, 216, 241, 241, 243, 243, 344, 344, 345, 345, 359, 359, 365, 365, 369, 369, 370, 370, 375, 375, 381, 381]}, "(0, ζ, 0)": {"ζ = 0": [0, 0, 0, 22, 29, 34, 35, 37, 54, 55, 60, 71, 72, 73, 84, 84, 90, 90, 91, 92, 93, 94, 94, 99, 112, 117, 127, 128, 129, 138, 139, 140, 141, 143, 147, 148, 163, 164, 165, 167, 177, 177, 183, 183, 194, 195, 201, 202, 205, 205, 205, 208, 237, 240, 242, 242, 340, 343, 343, 350, 363, 363, 365, 367, 368, 368, 368, 368, 370, 380, 392, 399], "ζ = 1/4*": [9, 22, 26, 28, 34, 35, 36, 36, 51, 56, 64, 70, 71, 71, 81, 81, 84, 84, 89, 92, 95, 96, 97, 99, 114, 118, 123, 127, 129, 131, 137, 137, 145, 148, 148, 150, 163, 165, 165, 166, 178, 179, 182, 183, 194, 195, 200, 200, 205, 205, 206, 208, 239, 241, 242, 242, 342, 343, 344, 348, 362, 364, 364, 366, 366, 368, 369, 369, 374, 382, 389, 396], "ζ = 1/2": [20, 20, 31, 31, 40, 40, 47, 47, 57, 57, 59, 59, 72, 72, 74, 74, 85, 85, 88, 88, 97, 97, 99, 99, 118, 118, 121, 121, 132, 132, 134, 134, 148, 148, 151, 151, 164, 164, 166, 166, 181, 181, 181, 181, 196, 196, 197, 197, 205, 205, 207, 207, 241, 241, 241, 241, 344, 344, 345, 345, 363, 363, 365, 365, 367, 367, 369, 369, 382, 382, 389, 389]}, "(0, 0, ζ)": {"ζ = 0": [0, 0, 0, 22, 29, 32, 34, 37, 54, 55, 60, 71, 72, 73, 84, 84, 90, 90, 91, 92, 92, 93, 94, 94, 112, 117, 127, 129, 132, 138, 139, 140, 141, 143, 146, 148, 163, 165, 165, 167, 177, 179, 183, 183, 194, 195, 201, 202, 204, 205, 205, 208, 237, 237, 242, 242, 340, 343, 343, 343, 363, 363, 365, 367, 368, 368, 368, 368, 370, 370, 399, 399], "ζ = 1/4*": [7, 7, 13, 22, 27, 33, 33, 34, 54, 55, 62, 69, 73, 74, 84, 84, 90, 90, 90, 92, 92, 93, 94, 94, 113, 116, 127, 129, 133, 137, 140, 140, 141, 142, 146, 147, 163, 164, 166, 167, 177, 178, 183, 183, 194, 195, 202, 202, 204, 204, 206, 208, 237, 237, 242, 242, 341, 343, 343, 343, 363, 363, 365, 366, 368, 368, 368, 368, 370, 370, 399, 399], "ζ = 1/2": [10, 10, 23, 23, 24, 24, 33, 33, 55, 55, 65, 65, 73, 73, 84, 84, 90, 90, 91, 91, 93, 93, 94, 94, 114, 114, 128, 128, 134, 134, 140, 140, 142, 142, 147, 147, 163, 163, 166, 166, 178, 178, 183, 183, 194, 194, 202, 202, 204, 204, 207, 207, 237, 237, 242, 242, 342, 342, 343, 343, 363, 363, 366, 366, 368, 368, 368, 368, 370, 370, 399, 399]}}, "density_of_states": {"bin_width_cm-1": 20, "percent_of_modes": [1, 5, 8, 8, 11, 3, 6, 8, 8, 8, 6, 1, 4, 0, 0, 0, 0, 6, 14, 3]}, "mean_frequency_cm-1": 180, "mean_frequency_by_element_cm-1": {"Ge": 190, "Sb": 116, "S": 234}, "debye_temperature_of_the_mean_frequency_K": 345, "widest_gap_cm-1": 95, "branch_groups": [{"branches": 36, "range_cm-1": [0, 151], "kinetic_energy_percent": {"Sb": 43, "S": 29, "Ge": 27}}, {"branches": 4, "range_cm-1": [163, 168], "kinetic_energy_percent": {"Sb": 94}}, {"branches": 4, "range_cm-1": [174, 184], "kinetic_energy_percent": {"Sb": 42, "Ge": 38, "S": 20}}, {"branches": 8, "range_cm-1": [193, 216], "kinetic_energy_percent": {"Ge": 61, "Sb": 25, "S": 14}}, {"branches": 4, "range_cm-1": [237, 245], "kinetic_energy_percent": {"Ge": 76, "Sb": 23}}, {"branches": 4, "range_cm-1": [340, 350], "kinetic_energy_percent": {"S": 72, "Ge": 28}}, {"branches": 12, "range_cm-1": [359, 399], "kinetic_energy_percent": {"S": 71, "Ge": 29}}], "zero_point_energy_meV_per_atom": 33.5, "vibrational_free_energy_meV_per_atom": {"50 K": 32, "100 K": 27, "200 K": 6, "298 K": -26, "600 K": -167, "1000 K": -412}, "vibrational_entropy_J_per_K_mol_atoms": {"50 K": 5.9, "100 K": 14.0, "200 K": 26.8, "298 K": 35.6, "600 K": 52.3, "1000 K": 64.9}, "isochoric_heat_capacity_J_per_K_mol_atoms": {"50 K": 8.4, "100 K": 15.2, "200 K": 21.1, "298 K": 23.0, "600 K": 24.4, "1000 K": 24.8}, "isochoric_specific_heat_at_298_K_J_per_g_K": 0.304, "mean_on_site_force_constant_N_per_m": {"Ge": 202, "Sb": 125, "S": 135}, "rms_displacement_along_one_axis_at_298_K_Å": null, "rms_displacement_along_one_axis_at_0_K_Å": null, "rms_displacement_by_axis_at_298_K_Å": null}, "structure": {"cell": {"a": 5.291, "b": 10.404, "c": 12.58}, "sites": [["Ge", "4c", 0.25, 0, 0.2489], ["Ge", "4d", 0.6685, 0.25, 0.25], ["Sb", "8e", 0.0779, 0.6053, 0.8856], ["S", "8e", 0.077, 0.6405, 0.3646]], "relaxed_in": "r²SCAN+rVV10", "starting_structure": "a guess, made by putting other elements into a known structure and scaling its cell"}, "ground_state": {"method": "r²SCAN+rVV10", "program": "dft", "energy_above_hull_meV_per_atom": 15, "magnetic_order": "none"}, "notes_on_the_results": {"notes": ["No mode is imaginary at the wavevectors that were calculated. Between them the interpolation dips to 15i cm⁻¹ in a few modes, which is probably its own error. Calculated directly at q = (1/5, 0, 0), where it gave 15i, the lowest mode is 17 cm⁻¹.", "The optical frequencies at Γ are without the shift of the longitudinal modes, which takes none above the highest.", "The zone's boundary is listed only where a wave doubles the cell. The softest mode there has 52% of its kinetic energy on Sb, 33% on Ge and 15% on S.", "The displacements are unsettled and may be far off, and the sums at 50 to 200 K are less sure than the rest, since they rest on the longest waves, which the interpolation makes too soft.", "A mode at Γ or on the zone's boundary is too soft, beside the calculation's noise, to be sure of its frequency or that it's real.", "The dispersion's lines are in the reciprocal axes of the conventional cell, and run from Γ up to the wave that doubles the primitive cell. A point with * is interpolated, which is least sure for the lowest branches, and can make a real mode imaginary. At ζ = 0 the longitudinal modes have their shift for that direction. Here the interpolation may well make the lowest modes too soft."]}, "run_times": {"this_property": ["r²SCAN+rVV10 single point, 97 runs: from 15 s (24 atoms, 40 k-points) to 3.0 min (120 atoms, 8 k-points) on 16 vCPUs (AMD EPYC), summing to 90 min.", "r²SCAN DFPT permittivity and Born charges with their ground state (24 atoms, 24 k-points, 128-point k-mesh for the density and further k-points of its own for the field's response): 3.2 min on 16 vCPUs (AMD EPYC).", "phonopy, phonon spectrum and thermal properties from given force constants (24 atoms): 8 s on 4 vCPUs (Intel Xeon).", "phonopy, phonon density of states from given force constants (24 atoms): 2 s on 4 vCPUs (Intel Xeon).", "phonopy, phonon dispersion from given force constants (24 atoms): 2 s on 4 vCPUs (Intel Xeon).", "Together these used 25 vCPU-hours."]}}